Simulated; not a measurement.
{"title": "Diffusion of Ag through IrSi, as an interstitial", "series": ["Ag in silicides, between the sites", "Guests in IrSi, between the sites"], "method": "Plane-wave PAW DFT in our DFT code, in a neutral periodic cell of the ideal crystal, of fixed size, at 0 K, with no zero-point energy or spin–orbit coupling. The learned potential PET-OMat-S 1.0 proposed starting structures, and gives none of the values. r²SCAN relaxed them with quicker settings: a 2×2×2 k-mesh, a smearing of 0.2 eV, coarser grids, larger cores for a host's late metals, and plane waves that fade out around 390 eV. r²SCAN's energies are single points at those structures, on a 6×6×5 mesh (interpolated from a coarser one) with that cutoff at 570 eV and a search for lower electronic and magnetic states, and are extrapolated from a smearing of 0.1 eV to none. PBEsol, RPBE and optB86b-vdW gave single points on the coarse mesh, with spin only where r²SCAN has moments and with those structures stretched to each one's own lattice, and take r²SCAN's correction for the mesh.", "search": "The potential found 24 forms and tried 74 paths between them. r²SCAN then made 25 relaxations, screened the saddles that could matter by single points, and made 14 climbing-image elastic bands, from bent starts. No saddle's vibrations were calculated. The search lets the guest push out a host atom that stays near, but adds no other defect to the ideal crystal. This is diffusion through the perfect lattice, while in a real film grain boundaries are often much faster.", "definitions": "The migration barrier is the highest saddle of the lowest path found on which the guest can travel without end, over the defect's lowest form. The highest saddle over the guest's own element is the solution energy plus the barrier. The guest comes from face-centred cubic Ag. A relaxation volume is by how much the defect would swell the crystal at a fixed shape (which the bulk modulus also assumes), and directions are on the conventional cell's three axes.", "known_errors": "Interstitials' barriers in compounds haven't been checked against measurements. In tests, a final mesh 1.6 times as dense moved 9 barriers by 0.01 eV on average (0.4% of their size, and 0.03 eV at most), and 21 vacancies' formation energies by 0.03 eV on average (1.4% of their size, and 0.13 eV at most). Cells of twice the size moved 14 barriers by 0.09 eV on average (3.0% of their size, and 0.39 eV at most), and 12 vacancies' formation energies by 0.07 eV on average (2.3% of their size, and 0.29 eV at most). VASP in our DFT code's place moved 7 barriers by 0.01 eV on average (0.3% of their size, and 0.02 eV at most), and 4 vacancies' formation energies by 0.01 eV on average (0.3% of their size, and 0.02 eV at most). The search can miss a lower path or form. Of 53 routes that a test searched again, twice as hard and with other potentials, 4 ended with a saddle or a resting form over 0.1 eV lower, and 2 with one that much higher, by up to 23% of the barrier. ", "host": {"name": "IrSi", "structure": "MnP type", "space_group": "Pnma (62)", "r²SCAN lattice constants, Å": [5.54, 3.259, 6.265], "r²SCAN bulk modulus, GPa": 242, "supercell": "96 sites, at least 11.61 Å from their images", "formation energy, eV per atom": {"r²SCAN": -0.73, "PBEsol": -0.73, "RPBE": -0.66, "optB86b-vdW": -0.65}, "r²SCAN mean Bader charges, e": {"Ir": -1.32, "Si": 1.32}, "r²SCAN chemical potentials, in eV from the pure elements'": {"Ir-rich": {"Ir": 0.0, "Si": -1.46}, "Si-rich": {"Ir": -1.46, "Si": 0.0}}}, "values": {"migration barrier, eV": {"r²SCAN": 1.54, "PBEsol": 1.34, "RPBE": 1.52, "optB86b-vdW": 1.41}, "solution energy, eV": {"r²SCAN": 2.97, "PBEsol": 2.93, "RPBE": 2.72, "optB86b-vdW": 2.68}, "highest saddle over the guest's own element, eV": {"r²SCAN": 4.51, "PBEsol": 4.26, "RPBE": 4.24, "optB86b-vdW": 4.1}, "directions": "That barrier is for travel along [0 1 0] or any equivalent.", "migration barrier in all three dimensions, eV": {"r²SCAN": 2.27, "PBEsol": 2.11, "RPBE": 2.18, "optB86b-vdW": 2.18}, "with the guest never resting on a host atom's site": {"lowest such form over the lowest of all, eV": {"r²SCAN": 1.28, "PBEsol": 1.02, "RPBE": 1.25, "optB86b-vdW": 1.19}, "migration barrier from that form, eV": {"r²SCAN": 2.22, "PBEsol": 2.32, "RPBE": 2.01, "optB86b-vdW": 2.05}}, "agreement": "r²SCAN, PBEsol, RPBE and optB86b-vdW put the migration barrier from 1.34 to 1.54 eV, a spread of 13% of r²SCAN's value."}, "rates": {"about": "Each is log₁₀ of a rate in s⁻¹, as ν exp(−E/kT) with that functional's energy. ν is 4.6 THz, the frequency in a sine-shaped well of the limiting hop's r²SCAN height, length and mass. That leaves out the entropy and the number of equivalent hops, which can add two or more decades, and an error of 0.1 eV is 0.75 decades at 400 °C.", "one interstitial's passages over the highest saddle": {"100 °C": {"r²SCAN": -8.1, "PBEsol": -5.4, "RPBE": -7.8, "optB86b-vdW": -6.4}, "400 °C": {"r²SCAN": 1.1, "PBEsol": 2.7, "RPBE": 1.3, "optB86b-vdW": 2.1}, "800 °C": {"r²SCAN": 5.4, "PBEsol": 6.4, "RPBE": 5.5, "optB86b-vdW": 6.0}}}, "the lowest form, in r²SCAN": {"form": "The guest is on a site of Ir, 0.22 Å from its centre. An atom of Ir (2.8 Å from the guest) lies off the sites, 2.24 Å from an atom of Si.", "guest's nearest atoms' distances, Å": {"Si": [2.53, 2.58, 2.58, 2.82, 2.82, 2.95], "Ir": [2.76, 2.85, 2.87, 2.91, 2.91]}, "guest's Bader charge, e": 0.05, "guest's Bader volume, Å³": 15.3, "guest's moment, μB": 0.0, "relaxation volume, Å³": 23.0, "atoms around the guest (x y z from it, Å)": "Si -1.87 0.00 -1.70; Si 1.83 -1.68 -0.70; Si 1.83 1.68 -0.70; Ir -0.99 0.00 2.57; Si -1.00 -2.05 1.65; Si -1.00 2.05 1.65; Ir -2.78 0.00 0.62; Ir 2.76 0.00 0.76; Ir 0.03 1.72 -2.35; Ir 0.03 -1.72 -2.35; Si 1.30 0.00 2.65; Ir 0.09 -3.43 0.17; Ir 0.09 3.44 0.17"}, "the highest saddle, in r²SCAN": {"on a hop in which": "an atom of Si moves 1.04 Å and an atom of Si moves 1.04 Å", "guest's nearest atoms' distances, Å": {"Si": [2.28, 2.28, 2.35, 2.41], "Ir": [2.6, 2.6, 2.71, 2.71, 2.72, 2.76]}, "guest's Bader charge, e": -0.59, "guest's Bader volume, Å³": 13.9, "guest's moment, μB": 0.0, "relaxation volume, Å³": 21.7, "atoms around the guest (x y z from it, Å)": "Si -0.18 1.87 -1.29; Si -0.18 -1.87 -1.29; Si 2.35 0.00 0.18; Si -0.94 0.00 2.22; Ir 0.97 1.96 1.40; Ir 0.97 -1.96 1.40; Ir -1.87 -1.82 0.72; Ir -1.87 1.82 0.71; Ir 0.83 0.00 -2.59; Ir -1.92 0.00 -1.98"}, "path": {"about": "Energies here are r²SCAN's with the quicker settings, over form A, which is the lowest with the final ones. These hops can be repeated without end, and each round advances the guest by 3.26 Å along [0 1 0] on average.", "forms": {"A": {"energy, eV": 0.0, "form": "The guest is on a site of Ir, 0.22 Å from its centre. An atom of Ir (2.8 Å from the guest) lies off the sites, 2.24 Å from an atom of Si."}, "B": {"energy, eV": 1.1, "form": "The guest is on a site of Si, 0.21 Å from its centre. An atom of Si lies off the sites, 2.29 Å from the guest."}, "C": {"energy, eV": 1.25, "form": "The guest lies off the sites, 1.56 Å from the nearest. Empty or shared site: Si (1.6 Å from the guest). An atom of Si (2.3 Å from the guest) lies off the sites, 2.28 Å from an atom of Ir."}}, "hops": [{"from": "B", "to": "C", "in which": "the guest moves 1.48 Å and an atom of Si moves 1.05 Å", "top, eV": 1.36}, {"from": "C", "to": "C", "in which": "an atom of Si moves 1.04 Å and an atom of Si moves 1.04 Å", "top, eV": 1.51}, {"from": "C", "to": "B", "in which": "the guest moves 1.48 Å and an atom of Si moves 1.05 Å", "top, eV": 1.36}]}, "run_times": ["r²SCAN relaxation of the perfect supercell, in our DFT code (96 atoms): 40 s on 16 vCPUs (AMD EPYC).", "r²SCAN single points at the full cutoff, on the fine mesh with a search for lower electronic states, and on the coarse mesh, in our DFT code, 9 runs (96 to 97 atoms): 32 to 37 s each on one H100.", "single points in PBEsol, RPBE, optB86b-vdW, in our DFT code, 2 runs (96 to 97 atoms): 12 to 38 s each on one H100.", "relaxations of a reference crystal or molecule in each functional, in our DFT code, 8 runs (1 to 8 atoms): 8 to 105 s each on 8 vCPUs (AMD EPYC, Intel Xeon).", "a search for forms and paths with the learned potential PET-OMat-S 1.0, which only proposes structures (97 atoms): 1,003 s on 8 vCPUs (AMD EPYC).", "a stretch of the search for the lowest path, which is many r²SCAN relaxations and elastic bands, in our DFT code (97 atoms): 234 s on one H100."]}